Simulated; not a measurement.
{"material": "I-4 ZnAl₂Te₄(001) on P2₁3 FeSi(100)", "family": "junctions of semiconductors and insulators", "design": {"substrate": "FeSi", "film": "ZnAl2Te4", "fit": 1}, "method": "One abrupt interface between two stoichiometric slabs in vacuum, at 0 K, with the film strained to the substrate. Indices are on the axes of each space group's standard setting. Each crystal was relaxed beforehand in r²SCAN+rVV10 in VASP. The learned potential PET-MAD ranked its faces and endings, and with D3 chose the arrangement, and but for magnetic metals and some other magnets set the film's thinning and inner displacements and each slab's far face, which DFT holds as they are. r²SCAN+rVV10 in our DFT code (PAW, 480 eV, dipole correction) relaxed up to 6 Å on each side of the interface, and the same atoms of each slab alone, for up to three pairs of endings. The values are those of the pair with the highest work of separation less the cost of its two cuts, which is the potential's less what the bare slabs gain in DFT. Band edges are those of the unstrained bulk crystals in HSE06, plus any spin–orbit shift from r²SCAN in VASP, lined up by the atoms' potentials in each slab's middle, and followed to the interface along any field there.", "check_against_measurements": {"summary": "The valence offsets were compared with published measurements on 103 pairs, whatever face was measured, and the conduction offsets on 40, many of them derived from measured gaps. They were 0.91 and 0.93 eV off (root mean square). Half of the valence offsets were within 0.38 eV, but 19 missed by over 1 eV, and the worst by 3.9 eV. Sorted afterwards, those with a face that is said to be made neutral by a partly filled plane, or with a warning of a field, did no better than predicting no change, and those with a gap of over 6 eV were about 1.2 eV off. The work and the dipole are unchecked. About a fifth of the library was added after this comparison: most of its magnets, ordered alloys and semimetals, every crystal of over 24 atoms, and those with Pr, Nd or a noble gas.", "properties": {"valence offset": {"bar": "missed, with a mean error in a change of 0.92 eV, against a bar of 0.35 and 1.76 for predicting no change", "least_change_taken_as_resolved": "0.95 eV"}, "conduction offset": {"bar": "missed, with a mean error in a change of 0.70 eV, against a bar of 0.35 and 1.42 for predicting no change", "least_change_taken_as_resolved": "0.95 eV"}}}, "known_limit": "Our DFT code often warns that a k-mesh, which is shifted off Γ, lacks the crystal's symmetry. For 107 bulk crystals with that warning, the HSE06 gaps were within 0.1 eV of VASP's. Its effect on the slabs is untested.", "warnings": ["FeSi is taken to have no magnetic order, and so has no spin here, whether or not r²SCAN would give it a moment.", "Nothing tests how far the two crystals would react in time, or whether this interface could be grown. Other faces, endings or oxygen contents can give very different values."], "caution": "Some of these results are doubtful; see the notes after them.", "substrate": {"formula": "FeSi", "space_group": "P2_13", "lattice_lengths_A": [4.399, 4.399, 4.399], "face": "(100)", "cells_in_the_ending": 1, "outer_planes_before_relaxing": "FeSi, FeSi at 0.9 Å, FeSi at 2.2 Å", "on_the_relaxed_bare_face": "each element's outermost atom lies at a depth of 0.0 Å for Si and 0.0 Å for Fe", "hse06_gap_eV": 1.46, "r2scan_rvv10_gap_without_spin_orbit_coupling_eV": 0.33, "spin_orbit_coupling_included": false, "bare_ionisation_energy_eV": 5.31, "bare_electron_affinity_eV": 3.86}, "film": {"formula": "ZnAl2Te4", "space_group": "I-4", "lattice_lengths_A": [6.006, 6.006, 11.836], "face": "(001)", "cells_in_the_ending": 2, "outer_planes_before_relaxing": "Al, Te₄ at 1.4 Å, Zn₂Al₂ at 3.0 Å", "on_the_relaxed_bare_face": "each element's outermost atom lies at a depth of 0.0 Å for Te, 1.3 Å for Al and 1.5 Å for Zn", "note": "The lattice lengths are the unstrained crystal's, and the bare levels the strained film's.", "hse06_gap_eV": 2.2, "r2scan_rvv10_gap_without_spin_orbit_coupling_eV": 2.06, "spin_orbit_coupling_included": true, "bare_ionisation_energy_eV": 6.31, "bare_electron_affinity_eV": 4.11}, "fit": "2 cells of ZnAl₂Te₄(001) on 4 of FeSi(100), with [100] along [011], in 77.4 Å² and 232 atoms; the film is strained by +3.6% and +3.6% in the plane and −3.8% along its normal", "values": {"valence_offset_eV": -0.4, "conduction_offset_eV": 0.34, "work_of_separation_J_per_m2": 1.68, "shortest_distance_across_A": 2.33, "interface_dipole_eV": 0.59, "alignment": "straddling (type I), with the lower conduction edge in FeSi and the higher valence edge in FeSi"}, "standard_errors": {}, "definitions": {"valence_offset_eV": "The film's valence edge less the substrate's.", "conduction_offset_eV": "The film's conduction edge less the substrate's.", "work_of_separation_J_per_m2": "The energy to part the interface into two relaxed slabs, with the film still strained.", "shortest_distance_across_A": "The shortest distance between an atom of the substrate and one of the film.", "interface_dipole_eV": "How far joining raises the film's levels against the substrate's, from where a common vacuum level puts them."}, "search": ["the learned potential PET-MAD, with D3's dispersion, relaxed 32 placings, and has a work of separation of 1.77 J/m² for this one", "FeSi ends, before relaxing and in one cell of its face, in FeSi, FeSi at 0.9 Å, FeSi at 2.2 Å", "ZnAl₂Te₄(001) is made neutral by a partly filled outer plane, and ends, before relaxing and in 2 cells of its face, in Al, Te₄ at 1.4 Å, Zn₂Al₂ at 3.0 Å"], "other_endings": [], "bonding": "shortest distance across 2.33 Å (Al–Fe, the film's atom first); contacts within 1.17 times their covalent radii and 0.7 Å of both atoms' shortest: Al–Fe 2.6 per nm² at 2.33–2.50 Å, Te–Fe 5.2 per nm² at 2.45–2.61 Å, Al–Si 1.3 per nm² at 2.51 Å", "structure": {"cell_A": [[4.399, 4.399, 0.0], [-8.797, 8.797, 0.0], [0.0, 0.0, 60.48]], "symbols": "Fe Si Si Fe Fe Si Si Fe Fe Si Si Fe Fe Si Si Fe Fe Si Si Fe Fe Si Si Fe Fe Si Si Fe Fe Si Si Fe Fe Si Si Fe Fe Si Si Fe Fe Si Si Fe Fe Si Si Fe Fe Si Si Fe Fe Si Si Fe Fe Si Si Fe Fe Si Si Fe Fe Si Si Fe Fe Si Si Fe Fe Si Si Fe Fe Si Si Fe Fe Si Si Fe Fe Si Si Fe Fe Si Si Fe Fe Si Si Fe Fe Si Si Fe Fe Si Si Fe Fe Si Si Fe Fe Si Si Fe Fe Si Si Fe Fe Si Si Fe Fe Si Si Fe Fe Si Si Fe Fe Si Si Fe Fe Si Si Fe Fe Si Si Fe Fe Si Si Fe Fe Si Si Fe Fe Si Si Fe Fe Si Si Fe Fe Si Si Fe Fe Si Si Fe Fe Si Si Fe Fe Si Si Fe Fe Si Si Fe Al Te Te Te Te Zn Al Zn Al Te Te Te Te Al Al Te Te Te Te Zn Al Zn Al Te Te Te Te Al Al Te Te Te Te Zn Al Zn Al Te Te Te Te Al Al Te Te Te Te Zn Al Zn Al Te Te Te Te Al", "substrate_atoms": 176, "positions_from_the_learned_potential_A": [[-2.71, 7.01, 7.58], [-0.51, 6.18, 7.55], [-2.6, 4.8, 8.21], [-0.46, 8.34, 8.42], [-3.92, 6.09, 9.65], [-1.79, 7.0, 9.69], [-4.0, 8.39, 10.52], [-1.71, 4.89, 10.61], [-2.69, 7.09, 11.81], [-0.41, 6.2, 11.91], [-2.6, 4.8, 12.7], [-0.5, 8.3, 12.8], [-3.9, 6.1, 14.0], [-1.8, 7.0, 14.1], [-4.0, 8.4, 14.9], [-1.7, 4.9, 15.0], [-2.7, 7.09, 16.2], [-0.4, 6.2, 16.3], [-2.6, 4.8, 17.1], [-0.5, 8.3, 17.19], [-3.9, 6.1, 18.4], [-1.8, 7.0, 18.5], [-4.0, 8.4, 19.3], [-1.7, 4.9, 19.39], [-2.7, 7.09, 20.6], [-0.4, 6.2, 20.7], [-2.6, 4.8, 21.5], [-0.5, 8.3, 21.59], [-3.9, 6.1, 22.8], [-1.8, 7.0, 22.89], [-4.0, 8.4, 23.7], [-1.7, 4.9, 23.79], [-2.7, 7.09, 25.0], [-0.4, 6.2, 25.09], [-2.61, 4.8, 25.9], [-0.49, 8.3, 25.98], [-3.91, 6.1, 27.19], [-1.79, 7.0, 27.27], [-4.01, 8.38, 28.1], [-1.72, 4.91, 28.17], [-2.68, 7.03, 29.36], [-0.38, 6.17, 29.59], [-2.72, 4.81, 30.29], [-0.59, 8.37, 30.32], [-2.71, 11.41, 7.58], [-4.91, 6.18, 7.55], [-2.6, 9.2, 8.21], [-4.86, 8.34, 8.42], [-3.92, 10.49, 9.65], [-6.19, 7.0, 9.69], [-4.0, 12.79, 10.52], [-1.71, 9.29, 10.61], [-2.69, 11.49, 11.81], [-4.81, 6.2, 11.91], [-2.6, 9.2, 12.7], [-4.9, 8.3, 12.8], [-3.9, 10.5, 14.0], [-6.2, 7.0, 14.1], [-4.0, 12.79, 14.9], [-1.7, 9.29, 15.0], [-2.7, 11.49, 16.2], [-4.8, 6.2, 16.3], [-2.6, 9.2, 17.1], [-4.9, 8.3, 17.19], [-3.9, 10.5, 18.4], [-6.2, 7.0, 18.5], [-4.0, 12.79, 19.3], [-1.7, 9.29, 19.39], [-2.7, 11.49, 20.6], [-4.8, 6.2, 20.7], [-2.6, 9.2, 21.5], [-4.9, 8.3, 21.59], [-3.9, 10.5, 22.8], [-6.2, 7.0, 22.89], [-4.0, 12.79, 23.7], [-1.7, 9.29, 23.79], [-2.7, 11.49, 25.0], [-4.8, 6.2, 25.09], [-2.61, 9.2, 25.89], [-4.89, 8.3, 25.98], [-3.9, 10.5, 27.18], [-6.2, 7.0, 27.27], [-4.01, 12.8, 28.11], [-1.72, 9.29, 28.13], [-2.68, 11.48, 29.34], [-4.84, 6.18, 29.61], [-2.75, 9.33, 30.15], [-4.94, 8.37, 30.3], [1.69, 2.61, 7.58], [-4.91, 10.58, 7.55], [-7.0, 9.2, 8.21], [3.94, 3.94, 8.42], [0.48, 1.69, 9.65], [-6.19, 11.4, 9.69], [0.4, 3.99, 10.52], [-6.11, 9.29, 10.61], [1.71, 2.69, 11.81], [-4.81, 10.59, 11.91], [-7.0, 9.2, 12.7], [-4.9, 12.7, 12.8], [0.5, 1.7, 14.0], [-6.2, 11.4, 14.1], [0.4, 4.0, 14.9], [-6.1, 9.29, 15.0], [1.7, 2.7, 16.2], [-4.8, 10.6, 16.3], [-7.0, 9.2, 17.1], [-4.9, 12.7, 17.19], [0.5, 1.7, 18.4], [-6.2, 11.4, 18.5], [0.4, 4.0, 19.3], [-6.1, 9.29, 19.39], [1.7, 2.7, 20.6], [-4.8, 10.6, 20.7], [-7.0, 9.2, 21.5], [-4.9, 12.7, 21.59], [0.5, 1.7, 22.8], [-6.2, 11.4, 22.89], [0.4, 4.0, 23.7], [-6.1, 9.29, 23.79], [1.7, 2.7, 25.0], [-4.8, 10.6, 25.09], [-7.0, 9.2, 25.89], [3.9, 3.91, 25.98], [0.5, 1.71, 27.18], [2.6, 2.61, 27.29], [0.39, 3.99, 28.12], [-6.11, 9.31, 28.14], [1.73, 2.65, 29.37], [-4.83, 10.6, 29.63], [-7.1, 9.22, 30.25], [3.83, 3.97, 30.28], [1.69, 7.01, 7.58], [-0.51, 1.78, 7.55], [1.8, 4.8, 8.21], [-0.46, 3.94, 8.42], [0.48, 6.09, 9.65], [-1.79, 2.6, 9.69], [0.4, 8.39, 10.52], [2.69, 4.89, 10.61], [1.71, 7.09, 11.81], [-0.41, 1.8, 11.91], [1.8, 4.8, 12.7], [-0.5, 3.9, 12.8], [0.5, 6.1, 14.0], [-1.8, 2.6, 14.1], [0.4, 8.4, 14.9], [2.7, 4.9, 15.0], [1.7, 7.09, 16.2], [-0.4, 1.8, 16.3], [1.8, 4.8, 17.1], [-0.5, 3.9, 17.19], [0.5, 6.1, 18.4], [-1.8, 2.6, 18.5], [0.4, 8.4, 19.3], [2.7, 4.9, 19.39], [1.7, 7.09, 20.6], [-0.4, 1.8, 20.7], [1.8, 4.8, 21.5], [-0.5, 3.9, 21.59], [0.5, 6.1, 22.8], [-1.8, 2.6, 22.89], [0.4, 8.4, 23.7], [2.7, 4.9, 23.79], [1.7, 7.09, 25.0], [-0.4, 1.8, 25.09], [1.79, 4.8, 25.89], [-0.5, 3.91, 25.99], [0.49, 6.1, 27.19], [-1.8, 2.61, 27.29], [0.39, 8.39, 28.12], [2.68, 4.91, 28.14], [1.73, 7.05, 29.37], [-0.41, 1.78, 29.62], [1.69, 4.82, 30.25], [-0.56, 3.96, 30.31], [1.87, 3.66, 51.7], [-2.56, 10.29, 52.93], [-6.89, 10.15, 52.78], [1.83, 5.96, 52.78], [-2.52, 5.82, 52.93], [-4.74, 5.86, 51.52], [-4.53, 10.08, 51.37], [-0.33, 1.46, 51.27], [-0.53, 6.03, 51.38], [-4.91, 12.35, 49.8], [-4.67, 8.0, 49.77], [-0.39, 8.11, 49.78], [-0.16, 3.77, 49.8], [-6.93, 8.05, 48.48], [-2.53, 3.65, 48.48], [-2.56, 5.93, 47.15], [-2.51, 10.17, 47.15], [-6.96, 10.33, 47.15], [1.89, 5.77, 47.15], [-0.34, 5.86, 45.64], [-4.73, 5.85, 45.63], [-4.74, 10.26, 45.64], [-0.33, 1.46, 45.63], [-4.8, 8.03, 44.12], [-0.26, 8.07, 44.12], [-0.4, 3.64, 44.12], [-4.66, 12.47, 44.12], [-2.53, 8.05, 42.78], [1.87, 3.65, 42.78], [1.84, 5.93, 41.46], [-2.51, 5.77, 41.46], [-2.56, 10.33, 41.46], [-6.91, 10.17, 41.46], [-0.34, 1.46, 39.95], [-0.33, 5.85, 39.94], [-4.74, 5.86, 39.95], [-4.73, 10.25, 39.94], [-0.4, 8.03, 38.43], [-0.26, 3.67, 38.43], [-4.8, 12.43, 38.43], [-4.66, 8.07, 38.43], [-2.53, 3.65, 37.09], [-6.93, 8.05, 37.09], [-6.96, 10.32, 35.74], [1.93, 5.77, 35.78], [-2.57, 5.93, 35.74], [-2.55, 10.14, 35.8], [-4.74, 10.32, 34.24], [-0.34, 1.43, 34.16], [-0.31, 5.67, 34.3], [-4.8, 5.77, 34.27], [-0.09, 3.62, 32.73], [-4.59, 12.47, 32.71], [-4.7, 8.01, 32.82], [-0.12, 7.97, 32.82], [-2.45, 7.28, 31.65]], "relaxed_positions_A": [[-2.71, 7.01, 7.58], [-0.51, 6.18, 7.55], [-2.6, 4.8, 8.21], [-0.46, 8.34, 8.42], [-3.92, 6.09, 9.65], [-1.79, 7.0, 9.69], [-4.0, 8.39, 10.52], [-1.71, 4.89, 10.61], [-2.69, 7.09, 11.81], [-0.41, 6.2, 11.91], [-2.6, 4.8, 12.7], [-0.5, 8.3, 12.8], [-3.9, 6.1, 14.0], [-1.8, 7.0, 14.1], [-4.0, 8.4, 14.9], [-1.7, 4.9, 15.0], [-2.7, 7.09, 16.2], [-0.4, 6.2, 16.3], [-2.6, 4.8, 17.1], [-0.5, 8.3, 17.19], [-3.9, 6.1, 18.4], [-1.8, 7.0, 18.5], [-4.0, 8.4, 19.3], [-1.7, 4.9, 19.39], [-2.7, 7.09, 20.6], [-0.4, 6.2, 20.7], [-2.6, 4.8, 21.5], [-0.5, 8.3, 21.59], [-3.9, 6.1, 22.8], [-1.8, 7.0, 22.89], [-4.0, 8.4, 23.7], [-1.7, 4.9, 23.79], [-2.7, 7.09, 25.0], [-0.4, 6.2, 25.09], [-2.6, 4.8, 25.91], [-0.49, 8.31, 25.99], [-3.9, 6.1, 27.2], [-1.78, 7.0, 27.27], [-4.01, 8.39, 28.12], [-1.7, 4.92, 28.18], [-2.68, 7.04, 29.36], [-0.38, 6.19, 29.58], [-2.7, 4.83, 30.28], [-0.56, 8.37, 30.36], [-2.71, 11.41, 7.58], [-4.91, 6.18, 7.55], [-2.6, 9.2, 8.21], [-4.86, 8.34, 8.42], [-3.92, 10.49, 9.65], [-6.19, 7.0, 9.69], [-4.0, 12.79, 10.52], [-1.71, 9.29, 10.61], [-2.69, 11.49, 11.81], [-4.81, 6.2, 11.91], [-2.6, 9.2, 12.7], [-4.9, 8.3, 12.8], [-3.9, 10.5, 14.0], [-6.2, 7.0, 14.1], [-4.0, 12.79, 14.9], [-1.7, 9.29, 15.0], [-2.7, 11.49, 16.2], [-4.8, 6.2, 16.3], [-2.6, 9.2, 17.1], [-4.9, 8.3, 17.19], [-3.9, 10.5, 18.4], [-6.2, 7.0, 18.5], [-4.0, 12.79, 19.3], [-1.7, 9.29, 19.39], [-2.7, 11.49, 20.6], [-4.8, 6.2, 20.7], [-2.6, 9.2, 21.5], [-4.9, 8.3, 21.59], [-3.9, 10.5, 22.8], [-6.2, 7.0, 22.89], [-4.0, 12.79, 23.7], [-1.7, 9.29, 23.79], [-2.7, 11.49, 25.0], [-4.8, 6.2, 25.09], [-2.61, 9.2, 25.9], [-4.89, 8.3, 25.98], [-3.9, 10.5, 27.19], [-6.2, 7.02, 27.29], [-4.0, 12.81, 28.12], [-1.7, 9.31, 28.14], [-2.69, 11.47, 29.35], [-4.83, 6.18, 29.61], [-2.73, 9.31, 30.18], [-4.9, 8.36, 30.34], [1.69, 2.61, 7.58], [-4.91, 10.58, 7.55], [-7.0, 9.2, 8.21], [3.94, 3.94, 8.42], [0.48, 1.69, 9.65], [-6.19, 11.4, 9.69], [0.4, 3.99, 10.52], [-6.11, 9.29, 10.61], [1.71, 2.69, 11.81], [-4.81, 10.59, 11.91], [-7.0, 9.2, 12.7], [-4.9, 12.7, 12.8], [0.5, 1.7, 14.0], [-6.2, 11.4, 14.1], [0.4, 4.0, 14.9], [-6.1, 9.29, 15.0], [1.7, 2.7, 16.2], [-4.8, 10.6, 16.3], [-7.0, 9.2, 17.1], [-4.9, 12.7, 17.19], [0.5, 1.7, 18.4], [-6.2, 11.4, 18.5], [0.4, 4.0, 19.3], [-6.1, 9.29, 19.39], [1.7, 2.7, 20.6], [-4.8, 10.6, 20.7], [-7.0, 9.2, 21.5], [-4.9, 12.7, 21.59], [0.5, 1.7, 22.8], [-6.2, 11.4, 22.89], [0.4, 4.0, 23.7], [-6.1, 9.29, 23.79], [1.7, 2.7, 25.0], [-4.8, 10.6, 25.09], [-7.0, 9.2, 25.9], [3.91, 3.91, 25.98], [0.5, 1.71, 27.19], [2.61, 2.62, 27.29], [0.4, 3.99, 28.12], [-6.11, 9.32, 28.15], [1.73, 2.65, 29.36], [-4.83, 10.6, 29.62], [-7.07, 9.21, 30.25], [3.87, 3.98, 30.37], [1.69, 7.01, 7.58], [-0.51, 1.78, 7.55], [1.8, 4.8, 8.21], [-0.46, 3.94, 8.42], [0.48, 6.09, 9.65], [-1.79, 2.6, 9.69], [0.4, 8.39, 10.52], [2.69, 4.89, 10.61], [1.71, 7.09, 11.81], [-0.41, 1.8, 11.91], [1.8, 4.8, 12.7], [-0.5, 3.9, 12.8], [0.5, 6.1, 14.0], [-1.8, 2.6, 14.1], [0.4, 8.4, 14.9], [2.7, 4.9, 15.0], [1.7, 7.09, 16.2], [-0.4, 1.8, 16.3], [1.8, 4.8, 17.1], [-0.5, 3.9, 17.19], [0.5, 6.1, 18.4], [-1.8, 2.6, 18.5], [0.4, 8.4, 19.3], [2.7, 4.9, 19.39], [1.7, 7.09, 20.6], [-0.4, 1.8, 20.7], [1.8, 4.8, 21.5], [-0.5, 3.9, 21.59], [0.5, 6.1, 22.8], [-1.8, 2.6, 22.89], [0.4, 8.4, 23.7], [2.7, 4.9, 23.79], [1.7, 7.09, 25.0], [-0.4, 1.8, 25.09], [1.79, 4.8, 25.9], [-0.49, 3.91, 25.99], [0.5, 6.11, 27.19], [-1.8, 2.62, 27.3], [0.4, 8.39, 28.14], [2.7, 4.92, 28.14], [1.74, 7.05, 29.37], [-0.4, 1.79, 29.62], [1.71, 4.83, 30.21], [-0.5, 3.97, 30.39], [1.8, 3.57, 51.76], [-2.62, 10.2, 52.99], [-6.96, 10.06, 52.84], [1.76, 5.87, 52.85], [-2.58, 5.73, 52.99], [-4.81, 5.77, 51.58], [-4.6, 9.98, 51.44], [-0.4, 1.37, 51.33], [-0.6, 5.94, 51.44], [-4.97, 12.25, 49.86], [-4.73, 7.91, 49.83], [-0.46, 8.02, 49.84], [-0.22, 3.67, 49.86], [-7.0, 7.96, 48.54], [-2.6, 3.56, 48.54], [-2.63, 5.84, 47.21], [-2.57, 10.08, 47.21], [-7.03, 10.24, 47.21], [1.83, 5.68, 47.21], [-0.4, 5.76, 45.7], [-4.8, 5.76, 45.69], [-4.8, 10.16, 45.7], [-0.4, 1.36, 45.69], [-4.87, 7.94, 44.18], [-0.33, 7.98, 44.19], [-0.47, 3.54, 44.18], [-4.73, 12.38, 44.19], [-2.6, 7.96, 42.84], [1.8, 3.56, 42.84], [1.77, 5.84, 41.52], [-2.57, 5.68, 41.52], [-2.63, 10.24, 41.52], [-6.97, 10.08, 41.52], [-0.4, 1.36, 40.01], [-0.4, 5.76, 40.0], [-4.8, 5.76, 40.01], [-4.8, 10.16, 40.0], [-0.47, 7.94, 38.49], [-0.33, 3.58, 38.49], [-4.87, 12.34, 38.49], [-4.73, 7.98, 38.49], [-2.6, 3.56, 37.15], [-7.0, 7.96, 37.15], [-7.04, 10.19, 35.77], [1.85, 5.67, 35.87], [-2.64, 5.85, 35.83], [-2.6, 10.06, 35.83], [-4.79, 10.19, 34.3], [-0.44, 1.34, 34.23], [-0.4, 5.6, 34.38], [-4.83, 5.66, 34.31], [-0.12, 3.53, 32.8], [-5.13, 12.35, 32.78], [-4.71, 7.9, 32.86], [-0.06, 7.86, 32.87], [-2.41, 7.31, 31.66]], "largest_force_eV_per_A": 0.065}, "notes_on_the_results": {"warnings": ["Alone, the slab of FeSi has states deep in its gap, as a face that isn't fully reconstructed does. Its bare levels, the dipole and the work may therefore be far from a real surface's, and so may the line-up where the crystals hardly bond.", "Alone, the slab of ZnAl₂Te₄ has states deep in its gap, as a face that isn't fully reconstructed does. Its bare levels, the dipole and the work may therefore be far from a real surface's, and so may the line-up where the crystals hardly bond.", "The joined cell has next to no gap in r²SCAN, so the offsets depend on how the states there are filled.", "Alone, the slab of ZnAl₂Te₄ has rearranged, moving an atom of Al by 2.5 Å. Its bare levels are that slab's, and the work is measured against it."]}, "run_times": ["structure search with the learned potential PET-MAD and D3 (232 atoms): 435 s on 16 vCPUs (AMD EPYC).", "r²SCAN+rVV10 potentials and edges of a bulk crystal in our DFT code, 2 runs (7 to 8 atoms): 6 to 11 s each on 16 vCPUs (AMD EPYC, Intel Xeon).", "HSE06 band edges of a bulk crystal in our DFT code, 2 runs (7 to 8 atoms): 9 to 10 s each on 16 vCPUs (AMD EPYC).", "r²SCAN+rVV10 relaxation of a slab in our DFT code, 3 runs (56 to 232 atoms): 90 to 2,068 s each on 16 vCPUs (AMD EPYC, Intel Xeon).", "r²SCAN+rVV10 single point of a slab in our DFT code, 3 runs (56 to 232 atoms): 133 to 792 s each on 16 vCPUs (Intel Xeon)."]}